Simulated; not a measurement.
{"property": "binding of a point defect to a dislocation", "host": "Cu", "host_structure": "fcc", "dislocation": "1/2⟨110⟩ edge dislocation", "burgers_vector": "1/2⟨110⟩, 2.52 Å long", "line": "⟨112⟩", "glide_plane": "{111}", "defect": "Ni in place of Cu", "series": ["Substitutes for Cu, and its vacancy, at the 1/2⟨110⟩ edge dislocation in Cu, by defect", "Ni in place of Cu at the dislocations of Cu, by dislocation", "Substitutional Ni at the 1/2⟨110⟩ edge dislocation in fcc elements, by host"], "definition": "The defect's energy in the perfect crystal less that at its best place found at the core, each over the same cell without it, so that a positive value means attraction. The defect is defined by the atoms added and removed, and may take any shape.", "cell": "A periodic cell of 744 atoms, 8.7 Å long along the line, has two straight dislocations of opposite sign. Each lies 22 Å from the nearest other, and the cell was strained to cancel its mean normal stresses across the line, which leaves shear stresses of up to 0.7 GPa. Like dislocations repeat every 39 Å on a glide plane, which makes a split or spread core narrower than a lone one. One dislocation takes the defect.", "method": "Plane-wave PAW DFT in our DFT code, at 0 K, with no vibrations or spin–orbit coupling. Every run has a cutoff of 330 eV (the middle of its fade, and below the program's default for many elements), with our DFT code's larger frozen core for Cu, and Gaussian smearing of 0.25 eV. PBEsol relaxed the structures, at its own lattice. The values in r²SCAN and RPBE are single points on those, scaled to each one's own volume. Each supercell's energy follows our DFT code's search for lower electronic states, magnetic ones included. The reference is a perfect supercell of 288 atoms with the same length along the line. Forces are under 0.02 eV/Å, with the atoms over 10 Å across the line from the defect held, on a 1×1×2 k-mesh that is shifted by a quarter step. Half-shifted meshes of 2×2×7 and 3×3×7 in the two cells, run from the same moments with no new search, change PBEsol's binding by -0.05 eV, which is added to each method's value. They also decide between places within 0.08 eV.", "search": "At the core the learned potential PET-OMat made 47 relaxations, from unlike sites and from random leaps. DFT relaxed 5 structures: the lowest of those and some sites picked for their strain or bonding. The perfect crystal was searched likewise, with 1 in DFT.", "known_errors": "This kind of calculation narrowly missed its check against measurements. r²SCAN gave 9 of 13 bindings within a factor of 1.5 (median error 18%), while H in Al, N in Fe, O in Ta and Ag in Al were 36 to 70% too weak. Differences between like cases had 13 of 16 signs right, but a median error of 53%, where 50% was allowed. That covers only the hosts Al, Fe, Ni, Cu, Ag, Ta and W. In a test with embedded-atom potentials, this cell bound a vacancy 16% more strongly in Al and 26% more strongly in Cu than a cell over twice as wide. In 5 DFT repeats, a line at least half as long again changed the binding by 0.015 eV (3%) on average. In 11 random cases, a search twice as wide and from another seed changed none by over 0.03 eV (3%). On nine bindings in Al, Cu, Mo and W, eight of them in smaller cells, r²SCAN in VASP differed by 0.012 eV (2%) on average, and by at most 0.035 eV (9%). On 27 in Al, Nb and Ta it differed by 0.029 eV (4%) on average, and most for Fe, whose moments differed too: by 0.12 eV (14%) in Ta, and by 0.23 eV in Nb, where our DFT code found no binding. In 58 tests of r²SCAN, PBEsol and RPBE on small cells, these settings gave forces within 0.5% of those at 600 eV with the default cores.", "binding_energy_eV": {"PBEsol": 0.03, "r²SCAN": 0.03, "RPBE": 0.02}, "agreement": "At least one is within 0.03 eV of zero, so the sign is unsure. They span 0.01 eV, or 37% of their mean size.", "by_place": {"about": "PBEsol's binding at each unlike place that it relaxed, on the relaxations' mesh, plus the finer meshes' change of the best place's binding. So the other rows can be 0.1 eV off.", "columns": ["x from the core's middle (Å)", "y", "the clean site's volume (% over the crystal's)", "nearest atoms", "binding (eV)"], "rows": [[-4.8, -2.9, -2.6, "12 Cu at 2.43–2.52 Å", 0.03], [0.0, -5.0, -1.5, "12 Cu at 2.44–2.55 Å", 0.01], [4.8, -0.8, -2.5, "11 Cu at 2.38–2.54 Å", 0.0], [15.9, -0.4, 0.0, "12 Cu at 2.50–2.51 Å", 0.0, "between the dislocations"], [4.1, 1.3, 5.9, "13 Cu at 2.43–2.99 Å", -0.08]]}, "structures_in_PBEsol": {"about": "Of the main states. Atoms are given in Å from the guest, with z along the line, and at the core y normal to {111}. The crystal's nearest neighbours are 2.52 Å apart. A Löwdin charge depends on its basis, and suits only a comparison of the two places.", "clean_core": {"atoms_unlike_the_crystal's_by_common_neighbour_analysis_in_4.36_ang_of_line": {"bcc": 2, "hcp": 10, "other": 8}}, "at_the_core": {"ang_from_the_core's_middle": 5.6, "side": "the extra half-plane's (compressed)", "clean_site's_Voronoi_volume_percent_over_the_crystal's": -2.6, "nearest_atoms": "12 Cu at 2.43–2.52 Å", "ang_off_its_site": 0.0, "host_atoms_that_moved_over_0.3_bonds": 0, "Lowdin_charge_e": 0.0, "moment_added_to_the_cell_muB": 0.0, "atoms": ["Ni 0.00 0.00 0.00", "Cu 2.43 -0.02 -0.07", "Cu -2.43 0.09 0.07", "Cu 1.22 -0.01 2.13", "Cu -1.22 0.04 -2.14", "Cu -1.26 -2.02 -0.69", "Cu 1.27 2.05 0.64", "Cu -1.11 2.10 0.78", "Cu 1.18 -2.08 -0.74", "Cu -0.04 -2.06 1.45", "Cu -1.21 0.04 2.21", "Cu 1.21 -0.02 -2.21", "Cu 0.08 2.06 -1.46", "Cu -2.32 2.17 -1.35", "Cu 2.42 -2.10 1.42", "Cu -2.49 -1.98 1.51", "Cu 0.08 2.07 2.90", "Cu -0.04 -2.07 -2.90", "Cu 2.46 2.08 -1.60"]}, "in_the_perfect_crystal": {"nearest_atoms": "12 Cu at 2.50–2.51 Å", "ang_off_its_site": 0.0, "host_atoms_that_moved_over_0.3_bonds": 0, "Lowdin_charge_e": 0.01, "moment_added_to_the_cell_muB": 0.0, "atoms": ["Ni 0.00 0.00 0.00", "Cu 0.00 2.05 -1.45", "Cu -2.51 0.00 0.00", "Cu 0.00 -2.05 1.45", "Cu -1.25 2.05 0.73", "Cu 2.51 0.00 0.00", "Cu 1.25 2.05 0.73", "Cu -1.25 0.00 -2.17", "Cu -1.25 -2.05 -0.73", "Cu 1.25 -2.05 -0.73", "Cu 1.25 0.00 -2.17", "Cu 1.25 0.00 2.17", "Cu -1.25 0.00 2.17", "Cu -2.52 2.06 -1.45", "Cu 2.52 2.06 -1.45", "Cu -2.52 -2.06 1.46", "Cu 2.52 -2.06 1.45", "Cu 0.00 -2.06 -2.91", "Cu 0.00 2.06 2.91"]}}, "run_times": ["PBEsol relaxation of the host alone in the dipole's cell, with a search for lower electronic states, in our DFT code (744 atoms): 177 s on one H200.", "a search of a defect's sites and shapes, with the learned potential PET-OMat, 2 runs (288 to 744 atoms): 82 to 86 s each on 16 vCPUs (AMD EPYC, Intel Xeon).", "PBEsol relaxation of the defect in the dipole's cell, with a search for lower electronic states, in our DFT code, 2 runs (744 atoms): 190 to 198 s each on one H200.", "PBEsol relaxation of the defect in the dipole's cell, with a search for lower electronic states, in our DFT code, 3 runs (744 atoms): 203 to 211 s each on one H100.", "PBEsol single point of the host alone in the dipole's cell, on a finer mesh, in our DFT code (744 atoms): 81 s on one H200.", "PBEsol single point of the defect in the dipole's cell, on a finer mesh, in our DFT code, 3 runs (744 atoms): 96 to 108 s each on one H200.", "r²SCAN single point of the defect in the dipole's cell, with a search for lower electronic states, in our DFT code (744 atoms): 313 s on one H200.", "r²SCAN single point of the host alone in the dipole's cell, with a search for lower electronic states, in our DFT code (744 atoms): 252 s on one H200.", "RPBE single point of the defect in the dipole's cell, with a search for lower electronic states, in our DFT code (744 atoms): 187 s on one H200.", "RPBE single point of the host alone in the dipole's cell, with a search for lower electronic states, in our DFT code (744 atoms): 149 s on one H200.", "PBEsol relaxation of the host alone in the perfect supercell, with a search for lower electronic states, in our DFT code (288 atoms): 675 s on 16 vCPUs (AMD EPYC).", "PBEsol relaxation of the defect in the perfect supercell, with a search for lower electronic states, in our DFT code (288 atoms): 1,197 s on 16 vCPUs (AMD EPYC).", "PBEsol single point of the host alone in the perfect supercell, on a finer mesh, in our DFT code (288 atoms): 26 s on one H200.", "PBEsol single point of the defect in the perfect supercell, on a finer mesh, in our DFT code (288 atoms): 31 s on one H100.", "r²SCAN single point of the defect in the perfect supercell, with a search for lower electronic states, in our DFT code (288 atoms): 3,567 s on 16 vCPUs (AMD EPYC).", "r²SCAN single point of the host alone in the perfect supercell, with a search for lower electronic states, in our DFT code (288 atoms): 1,146 s on 16 vCPUs (AMD EPYC).", "RPBE single point of the defect in the perfect supercell, with a search for lower electronic states, in our DFT code (288 atoms): 2,085 s on 16 vCPUs (AMD EPYC).", "RPBE single point of the host alone in the perfect supercell, with a search for lower electronic states, in our DFT code (288 atoms): 707 s on 16 vCPUs (AMD EPYC)."]}